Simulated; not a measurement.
{"series": "Adsorption of SiH2(NEt2)2 on bare oxides", "what_changes": "the oxide", "about": "These values are gathered from the members' own records, and the series may have further members that aren't given here. A pair of members is compared in the methods that have both. The methods disagree on it if two put it in opposite orders, each by more than any stated margin, and it's otherwise too close to tell if one is within that margin. Signs are counted likewise. A percentage is null where the mean size is within the margin. Agreement between methods doesn't show that they're right.", "quantities": [{"quantity": "adsorption energy, in eV", "methods_and_checks": ["Plane-wave PAW DFT, with one adsorbate in a periodic slab's cell. A learned potential proposed the poses, r²SCAN+rVV10 relaxed the best, and the other functionals took its lowest structure, which they relaxed again on metals and left as it was elsewhere, so another form may be lower in them. Each value is for the lowest structure found in which the adsorbate stays whole, counted from the clean slab and the free adsorbate, and is negative for binding. A member that reacted in every start, or in effect in its lowest structure, is missing. Reactions weren't searched for and no barrier was calculated, so a member with no remark on a lower product may be only metastable too. Members can also differ in their cell, as each one's coverage shows, and unlike surfaces in their slab's thickness and in how fully they're ended."], "members": [{"member": "bare MgO(100)", "note": "0.6 per nm²; Si bonded to the surface's O at 1.73 Å; its class is unchecked against measurements", "r²SCAN+rVV10": -1.89, "rev-vdW-DF2": -1.45, "RPBE-D3": -2.04, "HSE06-D3": -2.41, "ωB97M-V": -1.93}, {"member": "bare α-Al₂O₃(0001)", "note": "0.7 per nm²; N bonded to the surface's Al at 1.88 Å, with 2 Si–N bonds much stretched; its class is unchecked against measurements; its own record has a doubt", "r²SCAN+rVV10": -3.35, "rev-vdW-DF2": -3.05, "RPBE-D3": -3.15, "HSE06-D3": -3.61, "ωB97M-V": -3.47}, {"member": "bare α-quartz SiO₂(0001), closed by siloxane bridges", "note": "0.7 per nm²; no bond to the surface; its class is unchecked against measurements", "r²SCAN+rVV10": -0.57, "rev-vdW-DF2": -0.51, "RPBE-D3": -0.61, "HSE06-D3": -0.71, "ωB97M-V": -0.66}, {"member": "bare anatase TiO₂(101)", "note": "0.5 per nm²; N bonded to the surface's Ti at 2.18 Å, with 1 Si–N bond much stretched; the search also met a lower product of a reaction, at -2.14 eV in r²SCAN+rVV10; that product may have a partly filled band, so its energy may depend more than usual on the coverage; its class is unchecked against measurements; its own record has a doubt", "r²SCAN+rVV10": -1.33, "rev-vdW-DF2": -0.95, "RPBE-D3": -1.12, "HSE06-D3": -1.49, "ωB97M-V": -1.37}, {"member": "bare Cu₂O(111)", "note": "0.8 per nm²; N bonded to the surface's Cu at 1.95 Å; counted from another form of the clean slab, 0.11 eV below its first in r²SCAN+rVV10; the search also met a lower product of a reaction, at -3.21 eV in r²SCAN+rVV10; its class is unchecked against measurements", "r²SCAN+rVV10": -1.92, "rev-vdW-DF2": -1.45, "RPBE-D3": -2.09, "HSE06-D3": -2.38, "ωB97M-V": -2.33}, {"member": "bare wurtzite ZnO(10-10)", "note": "0.5 per nm²; Si bonded to the surface's O at 1.69 Å, with 1 Si–N bond much stretched; its class is unchecked against measurements; its own record has a doubt", "r²SCAN+rVV10": -3.05, "rev-vdW-DF2": -2.51, "RPBE-D3": -3.05, "HSE06-D3": -3.04, "ωB97M-V": -3.12}, {"member": "bare β-Ga₂O₃(010)", "note": "0.5 per nm²; Si bonded to the surface's O at 1.75 Å, with 1 Si–H bond much stretched; counted from a metastable form of the clean slab; the search also met a lower product of a reaction, at -3.89 eV in r²SCAN+rVV10; its class is unchecked against measurements; its own record has a doubt", "r²SCAN+rVV10": -3.07, "rev-vdW-DF2": -2.58, "RPBE-D3": -2.38, "HSE06-D3": -3.05, "ωB97M-V": -3.09}, {"member": "bare bixbyite Y₂O₃(111)", "note": "0.5 per nm²; Si bonded to the surface's O at 1.72 Å; its class is unchecked against measurements", "r²SCAN+rVV10": -2.38, "rev-vdW-DF2": -1.96, "RPBE-D3": -1.95, "HSE06-D3": -2.7, "ωB97M-V": -2.49}, {"member": "bare monoclinic ZrO₂(-111)", "note": "0.8 per nm²; Si bonded to the surface's O at 1.72 Å; its class is unchecked against measurements", "r²SCAN+rVV10": -2.03, "rev-vdW-DF2": -1.59, "RPBE-D3": -1.61, "HSE06-D3": -2.42, "ωB97M-V": -2.18}, {"member": "bare bixbyite In₂O₃(111)", "note": "0.6 per nm²; Si bonded to the surface's O at 1.73 Å; the search also met a lower product of a reaction, at -2.67 eV in r²SCAN+rVV10; that product may have a partly filled band, so its energy may depend more than usual on the coverage; its class is unchecked against measurements; its own record has a doubt", "r²SCAN+rVV10": -2.18, "rev-vdW-DF2": -1.59, "RPBE-D3": -1.43, "HSE06-D3": -2.24, "ωB97M-V": -2.27}, {"member": "bare rutile SnO₂(110)", "note": "0.6 per nm²; H bonded to the surface's Sn at 1.92 Å; the search also met a lower product of a reaction, at -4.42 eV in r²SCAN+rVV10; that product may have a partly filled band, so its energy may depend more than usual on the coverage; its class is unchecked against measurements; its own record has a doubt", "r²SCAN+rVV10": -1.98, "rev-vdW-DF2": -1.64, "RPBE-D3": -1.49, "HSE06-D3": -2.04, "ωB97M-V": -1.95}, {"member": "bare hexagonal La₂O₃(0001)", "note": "0.6 per nm²; Si bonded to the surface's O at 1.69 Å; its class is unchecked against measurements", "r²SCAN+rVV10": -1.95, "rev-vdW-DF2": -1.53, "RPBE-D3": -1.51, "HSE06-D3": -2.48, "ωB97M-V": -2.05}, {"member": "bare monoclinic HfO₂(-111)", "note": "0.6 per nm²; Si bonded to the surface's O at 1.72 Å; its class is unchecked against measurements", "r²SCAN+rVV10": -2.12, "rev-vdW-DF2": -1.59, "RPBE-D3": -1.57, "HSE06-D3": -2.38, "ωB97M-V": -2.19}], "agreement": {"margin": 0.05, "all methods": {"on_each_member's_sign": {"agree": 13, "disagree": 0}, "on_each_pair's_order": {"agree": 54, "disagree": 20, "too_close_to_tell": 4}}, "rev-vdW-DF2 against r²SCAN+rVV10": {"on_each_member's_sign": {"agree": 13, "disagree": 0}, "on_each_pair's_order": {"agree": 68, "disagree": 0, "too_close_to_tell": 10}, "mean_difference": 0.417, "mean_absolute_difference_as_percent_of_the_mean_size": 19.5, "mean_absolute_difference_in_changes_between_members_as_percent_of_their_mean_size": 17.5}, "RPBE-D3 against r²SCAN+rVV10": {"on_each_member's_sign": {"agree": 13, "disagree": 0}, "on_each_pair's_order": {"agree": 57, "disagree": 15, "too_close_to_tell": 6}, "mean_difference": 0.294, "mean_absolute_difference_as_percent_of_the_mean_size": 16.3, "mean_absolute_difference_in_changes_between_members_as_percent_of_their_mean_size": 44.5}, "HSE06-D3 against r²SCAN+rVV10": {"on_each_member's_sign": {"agree": 13, "disagree": 0}, "on_each_pair's_order": {"agree": 59, "disagree": 9, "too_close_to_tell": 10}, "mean_difference": -0.241, "mean_absolute_difference_as_percent_of_the_mean_size": 11.5, "mean_absolute_difference_in_changes_between_members_as_percent_of_their_mean_size": 28.1}, "ωB97M-V against r²SCAN+rVV10": {"on_each_member's_sign": {"agree": 13, "disagree": 0}, "on_each_pair's_order": {"agree": 67, "disagree": 4, "too_close_to_tell": 7}, "mean_difference": -0.0985, "mean_absolute_difference_as_percent_of_the_mean_size": 4.8, "mean_absolute_difference_in_changes_between_members_as_percent_of_their_mean_size": 12.2}}}]}